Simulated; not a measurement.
{"reaction": "TiI4 + SiH4 → Ti(SiH3)I3 + HI", "what": "Silylation in the gas: the SiH3 of SiH4 takes the place of I on Ti, and that leaves with its H.", "about": "One reaction of two uncharged molecules in the gas. The first is a precursor for atomic layer or chemical vapour deposition, a fragment of one or the product of its earlier exchanges, and the other a co-reactant, etchant, by-product or radical that it may meet. Such reactions run where doses overlap, and are only analogues of those on a surface. The reaction was listed by rule, so the same pair may react faster in another way, and its molecules may never have been made. Each is taken as a monomer, though some, such as BH3 and many of Al's, dimerise. Formulas show which atoms are joined, and no multiple bonds.", "method": {"program": "PySCF 2.15.1, in Gaussian basis sets with density fitting. Elements beyond Kr have scalar-relativistic core potentials, and lighter ones no relativity.", "search": "The learned potential OrbMol-v2 searched each molecule's shapes, conformers and spins. It sought the path from random guesses with the bonds half made, and by drawing the free molecules together, and followed each saddle down on both sides. Isomers of one complex are taken to interconvert freely.", "structures": "The lowest few forms of each molecule and the lowest path's saddles were relaxed in ωB97X-D3(BJ), in def2-TZVP with def2-SVP on C and H. So were that path's intermediates, and the reactants' complex and the deepest one where the potential binds them by over 34 kJ/mol, in one whole spin. That functional also gave the harmonic vibrations (by finite differences), the dipoles, the Mayer bond orders and the Hirshfeld charges, whose free atoms are spherical, spin-restricted Hartree–Fock ones.", "energies": "Single points on those structures in def2-TZVPD, with no counterpoise correction. ωB97M-V is the main method, and each molecule has the spin that is lowest in it. Open shells are unrestricted, and so is a singlet saddle, pair's complex or molecule with a partly filled d shell, where ωB97X-D3(BJ) finds that lower. Those states were tested for stability only in that functional, from which the others start. The d⁰ molecules of Cr, Ru and Os were tested too, unless a doubt says otherwise, but are taken as open shells only where all four functionals prefer that by 8 kJ/mol or more, since exact exchange favours it. Other singlet molecules are restricted and untested. r²SCAN has no exact exchange, and usually puts barriers too low. Spin–orbit coupling is left out, but for the levels of free O, OH and halogen atoms, which are from separate first-order PBE0 runs in our DFT code.", "CCSD(T)": "On restricted Hartree–Fock orbitals with a frozen core, in def2-TZVPP, plus MP2's change on going to def2-QZVPP. It isn't extrapolated to a complete basis. Transition metals' outer s and p shells, and the d shells of Ga to Br and In to I, are correlated in these valence bases with no counterpoise correction, which overbinds their saddles and complexes (by up to 26 kJ/mol, or 39%, in a few tests in MP2).", "thermal_terms": "Ideal gases at 1 bar, of rigid rotors with unscaled harmonic vibrations, each in one conformer. The entropy of modes under about 100 cm⁻¹ is damped by Grimme's formula. All the methods share these terms.", "rates": "Transition-state theory from the free reactants over each saddle, with Eckart's tunnelling. That is in series with their meeting, as hard spheres 5 Å across, and with the products' parting, by detailed balance with such a meeting (or for a single product, with its falling apart at kT/h). They're forward rates, in the limit of high pressure, with any complex in a steady state. An error of 10 kJ/mol changes one eightfold at 300 °C. The shared entropies' error can be tenfold too, and isn't in the spread."}, "known_errors": ["Against measurements on small molecules, ωB97M-V missed three of our five marks. Its reaction enthalpies are off by 7 kJ/mol on average (8%) in 27 cases with no transition metal, which passed, and by 20 (24%) in 14 with one, which missed. Its 16 rates of abstraction are off threefold on average, which passed. Its 12 other rates are off twentyfold, and their changes between like cases by 106%, which missed. The worst are its only two of transition metals: Ti(NMe2)4 with NH3 is ten million times too slow, for no known reason, and Fe(CO)4 with H2, which changes spin, 20,000 times too fast. Its 20 activation energies are off by 7 kJ/mol (42%), which missed. In that order CCSD(T), which lacks that Ti case, is off by 6%, 16%, elevenfold, eightfold and 21%. Four more cases have no calculated rate. Nearly all the rates are of silanes and germanes, and none is of Mo, W, Ru, Rh or Ir, nor of an exchange between centres, a silylation, an addition to an oxo or a transfer of O.", "In 47 random cases with a rate, most of them small, a separate search from other random starts gave one over ten times higher in 1 (2%), by 300,000 times, and over ten times lower in 2.", "DFT refines only the potential's lowest saddle for a stage, unless that fails. "], "molecules": {"TiI4": {"spin": "singlet", "reacting_bonds": ["Ti–I 2.49 Å, order 1.33"], "dipole_D": 0.0, "symmetry_number": 12}, "SiH4": {"spin": "singlet", "reacting_bonds": ["H–Si 1.48 Å, order 0.96"], "dipole_D": 0.0, "symmetry_number": 12}, "Ti(SiH3)I3": {"spin": "singlet", "reacting_bonds": ["Ti–Si 2.50 Å, order 0.95"], "dipole_D": 0.22, "symmetry_number": 3}, "HI": {"spin": "singlet", "reacting_bonds": ["H–I 1.61 Å, order 0.99"], "dipole_D": 0.51, "symmetry_number": 1}}, "reaction_enthalpy_at_298_K_kJ_mol": {"ωB97M-V": 135.8, "PBE0-D3(BJ)": 149.9, "r²SCAN-D4": 167.9, "CCSD(T)": 161.4, "range": "32.1 kJ/mol, 21% of their mean size", "signs": "agree"}, "of_which_zero_point_kJ_mol": -4.6, "reaction_entropy_at_298_K_J_mol_K": 25.3, "ωB97M-V_reaction_free_energy_at_1_bar_kJ_mol": {"100 °C": 126.3, "200 °C": 123.5, "300 °C": 120.4, "400 °C": 117.2}, "paths": [{"whole_spin": "singlet", "tries": 192, "path": "The lowest found. A lower one may exist.", "stages": [{"saddle_between": "the reactants' complex and the products' complex, by descents in DFT", "imaginary_mode_cm-1": "448i", "enthalpy_over_the_free_reactants_at_298_K_kJ_mol": {"ωB97M-V": 181.0, "PBE0-D3(BJ)": 170.2, "r²SCAN-D4": 193.0, "CCSD(T)": 195.9, "range": "25.7 kJ/mol, 14% of their mean size", "signs": "agree"}, "of_which_zero_point_kJ_mol": -3.8, "entropy_at_298_K_J_mol_K": -113.8, "parting": ["Ti–I 2.98 Å, order 0.49", "H–Si 2.21 Å, order 0.08"], "forming": ["Ti–Si 2.60 Å, order 0.86", "H–I 1.65 Å, order 0.76"], "charge_on_the_first_reactants_atoms_e": 0.0, "structure_Å": "Ti 0.00 0.00 0.00; I 1.76 -1.71 0.57; I -2.01 -1.08 1.10; I -1.63 2.50 -0.13; I 0.56 0.41 -2.44; Si 1.54 1.28 1.66; H 1.10 2.69 1.94; H 2.90 1.38 1.09; H 1.54 0.59 2.97; H -0.26 2.20 0.75"}]}], "rates": {"°C": [100, 200, 300, 400], "log10_rate_constant_cm3_per_molecule_and_s": {"ωB97M-V": [-37.7, -32.2, -28.5, -26.0], "PBE0-D3(BJ)": [-36.2, -31.0, -27.6, -25.1], "r²SCAN-D4": [-39.4, -33.5, -29.6, -26.9], "CCSD(T)": [-39.8, -33.8, -29.9, -27.1], "range": [3.6, 2.8, 2.3, 2.0]}, "ωB97M-V_log10_chance_per_collision": [-28.3, -22.8, -19.2, -16.7], "ωB97M-V_limited_at_300_°C_by": "a saddle", "ωB97M-V_tunnelling_factor_at_the_highest_saddle": [1.1, 1.1, 1.1, 1.0]}, "notes_on_the_results": {"doubts": ["TiI4 didn't converge in PW6B95-D3(BJ)."]}, "run_times": ["search over shapes, conformers and spins, with the learned potential OrbMol-v2, 4 runs (2 to 8 atoms): 7 to 22 s each on 4 vCPUs (AMD EPYC, Intel Xeon).", "ωB97X-D3(BJ) relaxations and vibrations, and single points in four functionals, in PySCF, 2 runs (5 to 8 atoms): 857 to 1,523 s each on 8 vCPUs (AMD EPYC, Intel Xeon).", "ωB97X-D3(BJ) relaxations and vibrations, and single points in four functionals, in PySCF, 2 runs (2 to 5 atoms): 11 to 24 s each on 4 vCPUs (AMD EPYC).", "search for a reaction's path, with the learned potential OrbMol-v2, 2 runs (10 atoms): 116 to 348 s each on 16 vCPUs (AMD EPYC, Intel Xeon).", "ωB97X-D3(BJ) saddle search and vibrations, and single points in four functionals, in PySCF (10 atoms): 2,801 s on 8 vCPUs (AMD EPYC).", "CCSD(T) in a triple-zeta basis, and MP2 in that and a quadruple-zeta one, in PySCF (10 atoms): 4,450 s on 32 vCPUs (AMD EPYC).", "CCSD(T) in a triple-zeta basis, and MP2 in that and a quadruple-zeta one, in PySCF, 2 runs (5 to 8 atoms): 2,468 to 2,501 s each on 16 vCPUs (AMD EPYC).", "CCSD(T) in a triple-zeta basis, and MP2 in that and a quadruple-zeta one, in PySCF, 2 runs (2 to 5 atoms): 5 to 38 s each on 4 vCPUs (AMD EPYC)."]}